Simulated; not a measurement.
{"formula": "Cs2AgAt5", "space_group": "Fmmm", "property": "Bader charges", "method": {"name": "r²SCAN+rVV10, with Bader's analysis of the density", "program": "our DFT code", "known_error": "In our tests on over 100 crystals, our DFT code's and VASP's mean charges of an element differed by 0.01 e in the median, and by about 0.3 e at most, in perchlorates, where our DFT code's match a calculation with all the electrons."}, "notes": ["Sites are numbered by element in the order of the structure's list, and are given only where an element's atoms differ by 0.05 e or more.", "A Bader charge is not an oxidation state: in a salt it's usually smaller, and in an alloy it also counts how the atoms share the space.", "Our own script averages the atoms' charges, and gives any maximum of the density on a bond between two like atoms of a non-metal or metalloid to those atoms.", "The values leave out spin–orbit coupling.", "The remaining notes are on the crystal's structure and ground state.", "Nearly all the compounds of At from which the hull is built are copies of like elements' compounds, so a missing competing phase is likelier than usual.", "Spin–orbit coupling, left out unless a result names it, is strong in At. In our r²SCAN tests it raised four astatides' formation energies by 0.2 eV per At atom, lowered KAtF₄'s by as much, and narrowed the astatides' gaps by up to 0.9 eV.", "The ground state's two gaps alone don't show whether spin–orbit coupling has inverted the bands.", "With spin–orbit coupling a gap in r²SCAN+rVV10 is usually too narrow, unless the bands are inverted, so it needn't be nearer the real one than the gap without."], "caution": "The crystal's structure or ground state is in some doubt; see the notes after the results.", "structure": {"cell": {"a": 9.165, "b": 12.671, "c": 13.466}, "sites": [["Cs", "8f", 0.25, 0.25, 0.25], ["Ag", "4a", 0, 0, 0], ["At", "4b", 0, 0, 0.5], ["At", "8h", 0, 0.2525, 0], ["At", "8i", 0, 0, 0.2037]], "relaxed_in": "r²SCAN+rVV10", "starting_structure": "a guess, made by putting other elements into another crystal's structure, with its cell estimated from like compounds, by learned potentials and a fit to DFT's volumes"}, "values": {"mean_charges_e": {"Cs": 0.81, "Ag": 0.21, "At": -0.37}, "charges_of_unlike_sites_e": {"At1": -0.08, "At2": -0.39, "At3": -0.49}, "mean_basin_volumes_Å3": {"Cs": 41.4, "Ag": 29.2, "At": 55.7}}, "ground_state": {"method": "r²SCAN+rVV10", "program": "our DFT code", "energy_above_hull_meV_per_atom": 44, "magnetic_order": "none"}, "notes_on_the_results": {"notes": ["The remaining notes are on the crystal's structure and ground state.", "The crystal's relaxation began in space group Fmm2 with 8 atoms in the primitive cell, and ended within 0.03 Å of the higher symmetry of space group Fmmm.", "At its size, the gap in r²SCAN+rVV10 is typically 20 to 40% too narrow, by our tests, and can be under half the real one."]}, "run_times": {"this_property": ["Our DFT code, r²SCAN+rVV10 single point with Bader charges (8 atoms, 105 k-points): 92 s on 4 vCPUs (Intel Xeon)."]}}